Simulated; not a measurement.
{"subject": "Segregation of N to the Σ17 (530)[001] symmetric tilt boundary of Mo (bcc)", "series": ["Guests at the Σ17 (530)[001] symmetric tilt boundary of Mo (bcc), in which the guest changes", "N at the grain boundaries of Mo (bcc), in which the boundary changes", "N at the Σ17 (530)[001] symmetric tilt boundary of bcc metals, in which the host changes"], "method": "Plane-wave PAW r²SCAN, at a cutoff of 510 eV, with no spin–orbit coupling, zero-point energy or entropy. The periodic cell has 144 sites and one guest for every 0.87 nm² of the boundary, 9.5 Å from its images. Its size is fixed, and its second boundary, whose atoms are held, is 13.2 Å away. The learned potential PET-MAD proposed forms at the boundary from 62 starts. r²SCAN relaxed 7 of those forms, mostly the likeliest to be lowest. The perfect crystal, in a cell of 128 sites, was searched likewise. The starts had the guest both on sites and in holes, and an atom that it replaces goes to the perfect crystal. A guest beside a vacancy wasn't tried, and a large one may lie lower there. Relaxations ran to 0.015 eV/Å, looser than the program's default, on 4 k-points with a Gaussian smearing of 0.25 eV. Each energy is a single point on 25 k-points, at a smearing of 0.15 eV, with a search for lower electronic states, extrapolated to no smearing. In those the program solves a few k-points and interpolates to the rest, which isn't its default, and the search's trials take a coarser mesh. The other cells' meshes are about as dense. The other methods are such single points on r²SCAN's lowest structures, scaled to their own volume of Mo: PBEsol (480 eV, lengths × 0.9932) and RPBE (480 eV, lengths × 1.008). Neighbours are an element's atoms up to 1.25 times as far as its nearest. A segregation energy is a form's energy less that of the guest's lowest form in the perfect crystal, so a negative one means that the boundary binds it. Whether the guest would dissolve or precipitate isn't tested.", "known_errors": "In our tests on 14 cases in metals, twice the area moved the lowest segregation energy by 0.04 eV on average (6% of the mean size, and at most 0.20 eV), and the change in the work of separation by 0.05 eV on average (5% of the mean size, and at most 0.39 eV). Harder searches on other potentials found a form over 0.05 eV lower, in the bulk or at the boundary, in none of 40 random cases, and on the faces in 1 of 40.", "lab_check": "This sort missed its lab check, of segregation energies in metals. Differences between guests' enthalpies in one metal were off by 0.43 eV, or 139% of their measured size. The median of three of our higher-energy boundaries stood for a polycrystal. Ours is the lowest site's energy at 0 K, while a measurement is made hot, and averages over many sites.", "clean_boundary": {"method": "r²SCAN", "crystal": "bcc", "sigma": 17, "disorientation_deg": 28.07, "energy_J_m2": 2.053, "excess_volume_A": 0.22, "work_of_separation_J_m2": 4.55, "roomiest_hole_radius_A": 2.0, "roomiest_hole_radius_in_the_bulk_A": 1.76, "repeat_in_coincidence_cells": 1, "found_by": "A search of 2,924 trials on interatomic potentials, ranked by the learned PET-MAD, varied the grains' slide, the boundary's number of atoms and its repeat, at the crystal's composition. r²SCAN relaxed the lowest candidates, and this is the lowest of those that ended soundly, or the simplest that ties with it."}, "in_the_perfect_crystal": [{"form": "interstitial", "r²SCAN": {"nearest_site_of_the_clean_cell_A": 1.58, "guest_to_neighbours_A": {"Mo": [1.93, 1.93, 2.19, 2.19, 2.19, 2.19]}, "guest_Voronoi_volume_A3": 9.2, "largest_move_of_the_host_A": 0.35, "guest_Bader_charge_e": -1.54}}, {"form": "in place of Mo", "r²SCAN": {"site_without_the_guest": {"neighbours": "14 Mo at a mean 2.91 Å", "Voronoi_volume_A3": 15.6}, "guest_off_that_site_A": 1.37, "guest_to_neighbours_A": {"Mo": [2.03, 2.12, 2.12, 2.12, 2.12]}, "guest_Voronoi_volume_A3": 12.8, "largest_move_of_the_host_A": 0.25, "guest_Bader_charge_e": -1.41, "above_the_lowest_eV": 1.05}}], "at_the_boundary": [{"form": "interstitial, 1.6 Å from the plane", "such_places_per_nm2": 6.91, "r²SCAN": {"nearest_site_of_the_clean_cell_A": 1.46, "guest_to_neighbours_A": {"Mo": [2.02, 2.06, 2.1, 2.11, 2.21, 2.23]}, "guest_Voronoi_volume_A3": 9.9, "largest_move_of_the_host_A": 0.6, "guest_Bader_charge_e": -1.53, "segregation_energy_eV": -1.95}}, {"form": "interstitial, 0.9 Å from the plane", "such_places_per_nm2": 6.91, "r²SCAN": {"nearest_site_of_the_clean_cell_A": 1.9, "guest_to_neighbours_A": {"Mo": [2.07, 2.07, 2.11, 2.12, 2.22, 2.33]}, "guest_Voronoi_volume_A3": 10.1, "largest_move_of_the_host_A": 0.22, "guest_Bader_charge_e": -1.5, "segregation_energy_eV": -1.9}}, {"form": "interstitial, 0.5 Å from the plane", "such_places_per_nm2": 6.91, "r²SCAN": {"nearest_site_of_the_clean_cell_A": 1.83, "guest_to_neighbours_A": {"Mo": [2.07, 2.09, 2.14, 2.16, 2.3, 2.39]}, "guest_Voronoi_volume_A3": 10.3, "largest_move_of_the_host_A": 0.27, "guest_Bader_charge_e": -1.47, "segregation_energy_eV": -1.88}}, {"form": "interstitial, 2.7 Å from the plane", "such_places_per_nm2": 6.91, "r²SCAN": {"nearest_site_of_the_clean_cell_A": 1.21, "guest_to_neighbours_A": {"Mo": [2.05, 2.08, 2.09, 2.1, 2.21, 2.21]}, "guest_Voronoi_volume_A3": 9.9, "largest_move_of_the_host_A": 0.9, "guest_Bader_charge_e": -1.53, "segregation_energy_eV": -1.79}}, {"form": "interstitial, 2.1 Å from the plane", "such_places_per_nm2": 6.91, "r²SCAN": {"nearest_site_of_the_clean_cell_A": 1.63, "guest_to_neighbours_A": {"Mo": [2.06, 2.07, 2.11, 2.12, 2.13, 2.32]}, "guest_Voronoi_volume_A3": 10.0, "largest_move_of_the_host_A": 0.51, "guest_Bader_charge_e": -1.51, "segregation_energy_eV": -1.69}}, {"form": "interstitial, 0.6 Å from the plane", "such_places_per_nm2": 6.91, "r²SCAN": {"nearest_site_of_the_clean_cell_A": 1.6, "guest_to_neighbours_A": {"Mo": [2.0, 2.03, 2.08, 2.1, 2.22, 2.29]}, "guest_Voronoi_volume_A3": 9.9, "largest_move_of_the_host_A": 0.4, "guest_Bader_charge_e": -1.53, "segregation_energy_eV": -1.6}}], "lowest_form": {"segregation_energy_eV": {"r²SCAN": -1.95, "PBEsol": -1.89, "RPBE": -1.79}, "agreement": "The methods agree on the sign. In r²SCAN, PBEsol and RPBE the boundary binds the guest. They span 0.16 eV, or 8% of the largest."}, "cohesion": {"method": "The cell is parted at the weakest cut that was found for the clean boundary (others may be as weak) by 13 Å of vacuum, with a dipole correction, and relaxed. The change in the work of separation is the guest's energy on the faces less that in its lowest form at the boundary (Rice and Wang's measure), so a positive one strengthens it and a negative one embrittles it. This is ideal brittle parting, with no plasticity, and it matters only as far as the guest gathers there. r²SCAN relaxed 4 of the potential's forms on the faces.", "lab_check": "This sort passed its lab check, of the sign of a guest's effect on cohesion in metals. Most of those measurements are loose, and the size of the change is unchecked.", "with_the_guest_in_its_lowest_form_on_or_just_under_either_face": {"form": "added, 0.2 Å beneath the outermost plane of a face", "r²SCAN": {"guest_to_neighbours_A": {"Mo": [2.15, 2.16, 2.16, 2.17, 2.17]}, "largest_move_of_the_host_A": 0.22, "guest_Bader_charge_e": -1.44, "change_in_work_function_eV": -0.01, "segregation_energy_eV": -2.77}, "change_in_work_of_separation_eV_per_guest": {"r²SCAN": -0.81, "PBEsol": -0.81, "RPBE": -0.82}, "at_this_coverage": {"r²SCAN": {"J_m2": -0.15, "percent_of_the_clean_work": -3.3}}, "agreement": "The methods agree on the sign. In r²SCAN, PBEsol and RPBE it lowers the work of separation of the boundary. They span 0.01 eV, or 1% of the largest."}, "with_the_guest_left_where_that_cut_finds_it": {"form": "added, 1.0 Å beyond the outermost plane of a face", "r²SCAN": {"guest_to_neighbours_A": {"Mo": [1.93, 1.93, 2.09]}, "largest_move_of_the_host_A": 0.14, "guest_Bader_charge_e": -1.26, "change_in_work_function_eV": 0.24, "segregation_energy_eV": -2.6}, "change_in_work_of_separation_eV_per_guest": {"r²SCAN": -0.65, "PBEsol": -0.59, "RPBE": -0.82}, "at_this_coverage": {"r²SCAN": {"J_m2": -0.12, "percent_of_the_clean_work": -2.6}}, "agreement": "The methods agree on the sign. In r²SCAN, PBEsol and RPBE it lowers the work of this parting, which isn't the easiest. They span 0.23 eV, or 28% of the largest."}}, "structure": {"about": "The lowest form at the boundary, relaxed in r²SCAN, in Å, from the guest outwards. The boundary is normal to z.", "cell": [[9.452, 0.0, 0.0], [4.726, 9.186, 0.0], [0.0, 0.0, 26.369]], "atoms": "N 0.00 0.00 0.00; Mo 0.37 -1.34 1.47; Mo -0.07 1.76 -1.07; Mo 1.44 -0.63 -1.38; Mo -1.46 1.09 1.06; Mo -1.62 -0.61 -1.38; Mo 1.64 1.07 1.07; Mo -3.08 -1.07 0.93; Mo -0.17 -2.77 -2.06; Mo 0.50 1.30 3.26; Mo 1.28 -3.34 -0.01; Mo 3.08 1.60 -0.95; Mo -0.13 -0.04 -3.62; Mo 3.35 -1.10 1.03; Mo -3.22 1.60 -0.96; Mo -1.87 -3.28 0.03; Mo -1.05 -0.87 3.63; Mo 1.34 3.77 -0.31; Mo 1.46 2.13 -3.10; Mo -1.72 2.13 -3.10; Mo -1.83 3.74 -0.32; Mo -0.66 3.50 2.30; Mo -0.70 -3.58 2.19; Mo 2.13 -0.86 3.61; Mo -2.66 1.25 3.23; Mo 2.98 -2.72 -2.02; Mo 3.03 -0.04 -3.62; Mo -3.31 -2.71 -2.02; Mo 2.46 -3.50 2.15; Mo 2.49 3.46 2.28; Mo -3.28 -0.04 -3.61; Mo 1.44 -2.19 -4.17; Mo -1.72 -2.19 -4.17; Mo -0.16 4.31 -2.58; Mo 3.65 1.27 3.24; Mo -4.82 -0.61 -1.42; Mo 4.83 1.13 1.09; Mo 0.70 -3.03 4.22; Mo -4.19 -0.88 3.57; Mo -3.83 -3.48 2.17; Mo -0.97 1.85 5.28; Mo -2.45 -3.04 4.23; Mo 2.98 4.27 -2.56; Mo 4.47 3.73 -0.33; Mo 0.62 -0.35 5.81; Mo -0.13 2.67 -5.26; Mo 4.59 2.12 -3.08; Mo 1.44 0.50 -5.77; Mo 2.19 1.85 5.28; Mo -5.01 -3.32 0.02; Mo -1.71 0.50 -5.78; Mo 0.69 3.97 4.68; Mo -2.53 -0.35 5.82; Mo -0.14 -4.36 -4.71; Mo -0.15 -1.65 -6.33; Mo -2.46 3.97 4.68; Mo 3.02 2.67 -5.26; Mo -3.29 2.67 -5.26; Mo -4.87 -2.18 -4.17; Mo -0.93 -2.50 6.34; Mo 3.77 -0.35 5.82; Mo 5.68 3.48 2.27; Mo 2.22 -2.50 6.34; Mo 3.00 -1.65 -6.33; Mo -3.29 -4.35 -4.70; Mo 3.84 3.95 4.70; Mo -3.30 -1.65 -6.33; Mo 4.59 0.50 -5.78; Mo -5.61 -3.02 4.21; Mo 5.34 1.85 5.28; Mo 0.64 2.38 7.43; Mo 6.14 4.26 -2.57; Mo -4.09 -2.50 6.34; Mo 1.43 -3.81 -6.86; Mo -0.11 1.02 -7.92; Mo -0.94 0.21 7.95; Mo -1.72 -3.81 -6.86; Mo -2.51 2.38 7.43; Mo 1.46 3.22 -7.39; Mo -1.70 3.22 -7.39; Mo 2.21 0.21 7.95; Mo -0.93 4.53 6.87; Mo 2.22 4.53 6.88; Mo 3.04 1.02 -7.92; Mo -3.26 1.02 -7.92; Mo 3.79 2.38 7.43; Mo 1.37 -1.10 -8.52; Mo 0.65 -1.95 8.51; Mo -1.78 -1.10 -8.52; Mo -4.09 0.21 7.95; Mo -2.51 -1.95 8.51; Mo -6.45 -4.35 -4.70; Mo -4.87 -3.81 -6.87; Mo 4.61 3.22 -7.39; Mo -0.21 -3.29 -8.98; Mo 5.37 4.53 6.88; Mo -4.93 -1.10 -8.52; Mo -0.93 -4.11 9.03; Mo 2.94 -3.29 -8.98; Mo -0.94 2.92 9.58; Mo -3.37 -3.29 -8.98; Mo 2.22 -4.11 9.03; Mo 0.64 0.76 10.12; Mo -1.57 1.60 -9.95; Mo 1.58 1.60 -9.95; Mo 2.21 2.92 9.59; Mo -0.04 3.74 -9.61; Mo -5.66 -1.95 8.51; Mo -2.51 0.76 10.12; Mo -4.08 -4.11 9.03; Mo -0.91 -1.38 10.64; Mo 3.11 3.74 -9.61; Mo 3.79 0.76 10.12; Mo -0.45 -0.64 -10.91; Mo 2.24 -1.38 10.64; Mo 4.73 1.60 -9.95; Mo 2.70 -0.64 -10.91; Mo 5.36 2.92 9.58; Mo 1.17 -2.84 -11.03; Mo -4.06 -1.38 10.64; Mo -3.60 -0.64 -10.91; Mo -1.98 -2.84 -11.03; Mo 0.67 -3.58 11.17; Mo -2.48 -3.58 11.17; Mo 6.26 3.74 -9.61; Mo 0.38 1.75 -12.08; Mo 0.59 3.48 11.78; Mo -1.00 1.29 12.23; Mo 2.15 1.29 12.23; Mo -5.13 -2.84 -11.03; Mo -2.77 1.75 -12.08; Mo -2.57 3.48 11.78; Mo 3.54 1.75 -12.08; Mo 3.74 3.48 11.78; Mo -1.24 3.95 -12.21; Mo 0.75 -0.86 12.86; Mo 1.91 3.95 -12.21; Mo -5.63 -3.58 11.17; Mo -2.40 -0.86 12.86; Mo 5.30 1.29 12.23; Mo 3.90 -0.86 12.86; Mo -0.78 -3.00 -13.16; Mo 2.37 -3.00 -13.16; Mo 5.06 3.95 -12.21; Mo -3.94 -3.00 -13.16"}, "run_times": ["relaxations with the learned potential PET-MAD, which propose the guest's sites, 3 runs (128 to 144 atoms): 62 to 346 s each on 16 vCPUs (AMD EPYC).", "r²SCAN relaxation, 15 runs (128 to 145 atoms): 151 to 965 s each on 8 vCPUs (AMD EPYC, Intel Xeon).", "r²SCAN single point, with a search for lower electronic states, in the DFT code, 6 runs (128 to 145 atoms): 35 to 92 s each on one H200.", "PBEsol stresses of the perfect crystal, for its lattice, in the DFT code (1 atoms): 5 s on 16 vCPUs (AMD EPYC).", "PBEsol single point, with a search for lower electronic states, in the DFT code, 2 runs (128 to 129 atoms): 269 to 284 s each on 16 vCPUs (AMD EPYC).", "RPBE stresses of the perfect crystal, for its lattice, in the DFT code (1 atoms): 4 s on 16 vCPUs (AMD EPYC).", "RPBE single point, with a search for lower electronic states, in the DFT code, 2 runs (128 to 129 atoms): 164 to 181 s each on 16 vCPUs (AMD EPYC).", "r²SCAN single point, with a search for lower electronic states, in the DFT code, 7 runs (144 to 145 atoms): 1,350 to 1,643 s each on 16 vCPUs (AMD EPYC).", "PBEsol single point, with a search for lower electronic states, in the DFT code, 5 runs (144 to 145 atoms): 28 to 50 s each on one H200.", "RPBE single point, with a search for lower electronic states, in the DFT code, 5 runs (144 to 145 atoms): 31 to 45 s each on one H200.", "r²SCAN relaxation, 6 runs (144 to 145 atoms): 17 to 42 s each on one H200."]}